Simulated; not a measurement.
{"material": "P6₃/mmc K₃As(10-10) on Pnma SnS(100)", "family": "junctions of semiconductors and insulators", "design": {"substrate": "SnS", "film": "K3As", "fit": 1}, "method": "One abrupt interface between two stoichiometric slabs in vacuum, at 0 K, with the film strained to the substrate. Indices are on the axes of each space group's standard setting. Each crystal was relaxed beforehand in r²SCAN+rVV10 in VASP. The learned potential PET-MAD ranked its faces and endings, and with D3 chose the arrangement, and but for magnetic metals and some other magnets set the film's thinning and inner displacements and each slab's far face, which DFT holds as they are. r²SCAN+rVV10 in our DFT code (PAW, 480 eV, dipole correction) relaxed up to 6 Å on each side of the interface, and the same atoms of each slab alone, for up to three pairs of endings. The values are those of the pair with the highest work of separation less the cost of its two cuts, which is the potential's less what the bare slabs gain in DFT. Band edges are those of the unstrained bulk crystals in HSE06, plus any spin–orbit shift, lined up by the atoms' potentials in each slab's middle, and followed to the interface along any field there. The spin–orbit shifts of SnS and K₃As are from r²SCAN in VASP.", "check_against_measurements": {"summary": "The valence offsets were compared with published measurements on 103 pairs, whatever face was measured, and the conduction offsets on 40, many of them derived from measured gaps. They were 0.91 and 0.93 eV off (root mean square). Half of the valence offsets were within 0.38 eV, but 19 missed by over 1 eV, and the worst by 3.9 eV. Sorted afterwards, those with a face that is said to be made neutral by a partly filled plane, or with a warning of a field, did no better than predicting no change, and those with a gap of over 6 eV were about 1.2 eV off. The work and the dipole are unchecked. About a fifth of the library was added after this comparison: most of its magnets, ordered alloys and semimetals, every crystal of over 24 atoms, and those with Pr, Nd or a noble gas.", "properties": {"valence offset": {"bar": "missed, with a mean error in a change of 0.92 eV, against a bar of 0.35 and 1.76 for predicting no change", "least_change_taken_as_resolved": "0.95 eV"}, "conduction offset": {"bar": "missed, with a mean error in a change of 0.70 eV, against a bar of 0.35 and 1.42 for predicting no change", "least_change_taken_as_resolved": "0.95 eV"}}}, "warnings": ["Nothing tests how far the two crystals would react in time, or whether this interface could be grown. Other faces, endings or oxygen contents can give very different values."], "caution": "Some of these results are doubtful; see the notes after them.", "substrate": {"formula": "SnS", "space_group": "Pnma", "lattice_lengths_A": [11.164, 3.962, 4.426], "face": "(100)", "cells_in_the_ending": 1, "outer_planes_before_relaxing": "Sn, S at 0.3 Å, S at 2.6 Å, Sn at 2.9 Å", "on_the_relaxed_bare_face": "each element's outermost atom lies at a depth of 0.0 Å for Sn and 0.4 Å for S", "hse06_gap_eV": 1.13, "r2scan_rvv10_gap_without_spin_orbit_coupling_eV": 1.05, "spin_orbit_coupling_included": true, "bare_ionisation_energy_eV": 4.7, "bare_electron_affinity_eV": 3.57}, "film": {"formula": "K3As", "space_group": "P6_3/mmc", "lattice_lengths_A": [5.755, 5.755, 10.17], "face": "(10-10)", "cells_in_the_ending": 1, "outer_planes_before_relaxing": "K, K₂As at 1.7 Å (the cut goes through a plane of K₂, and leaves it partly filled, with K)", "on_the_relaxed_bare_face": "each element's outermost atom lies at a depth of 0.0 Å for K and 1.7 Å for As", "note": "The lattice lengths are the unstrained crystal's, and the bare levels the strained film's.", "hse06_gap_eV": 0.73, "r2scan_rvv10_gap_without_spin_orbit_coupling_eV": 0.5, "spin_orbit_coupling_included": true, "bare_ionisation_energy_eV": 2.56, "bare_electron_affinity_eV": 1.83}, "fit": "2 cells of K₃As(10-10) on 7 of SnS(100), with [1-210] along [011], in 122.8 Å² and 192 atoms; the film is strained by +4.3% and +0.6% in the plane and −1.3% along its normal", "values": {"valence_offset_eV": 0.06, "conduction_offset_eV": -0.35, "work_of_separation_J_per_m2": 0.55, "shortest_distance_across_A": 2.58, "interface_dipole_eV": -2.08, "alignment": "between types I and II, as the two valence edges are nearly level"}, "standard_errors": {}, "definitions": {"valence_offset_eV": "The film's valence edge less the substrate's.", "conduction_offset_eV": "The film's conduction edge less the substrate's.", "work_of_separation_J_per_m2": "The energy to part the interface into two relaxed slabs, with the film still strained.", "shortest_distance_across_A": "The shortest distance between an atom of the substrate and one of the film.", "interface_dipole_eV": "How far joining raises the film's levels against the substrate's, from where a common vacuum level puts them."}, "search": ["the learned potential PET-MAD, with D3's dispersion, relaxed 32 placings, and has a work of separation of 0.55 J/m² for this one", "SnS ends, before relaxing and in one cell of its face, in Sn, S at 0.3 Å, S at 2.6 Å, Sn at 2.9 Å", "K₃As ends, before relaxing and in one cell of its face, in K, K₂As at 1.7 Å (the cut goes through a plane of K₂, and leaves it partly filled, with K)"], "other_endings": [], "bonding": "shortest distance across 2.58 Å (As–Sn, the film's atom first); contacts within 1.17 times their covalent radii and 0.7 Å of both atoms' shortest: As–Sn 1.6 per nm² at 2.58–2.86 Å, K–S 4.9 per nm² at 2.93–3.34 Å, K–Sn 8.1 per nm² at 3.27–3.96 Å", "structure": {"cell_A": [[3.962, 4.426, 0.0], [-15.849, 13.278, 0.0], [0.0, 0.0, 60.48]], "symbols": "Sn S S Sn Sn S S Sn Sn S S Sn Sn S S Sn Sn S S Sn Sn S S Sn Sn S S Sn Sn S S Sn Sn S S Sn Sn S S Sn Sn S S Sn Sn S S Sn Sn S S Sn Sn S S Sn Sn S S Sn Sn S S Sn Sn S S Sn Sn S S Sn Sn S S Sn Sn S S Sn Sn S S Sn Sn S S Sn Sn S S Sn Sn S S Sn Sn S S Sn Sn S S Sn Sn S S Sn Sn S S Sn K K K As K K As K K K K As K K As K K K K As K K As K K K K As K K As K K K K As K K As K K K K As K K As K K K K As K K As K K K K As K K As K K K K As K K As K K K K As K K As K", "substrate_atoms": 112, "positions_from_the_learned_potential_A": [[-12.88, 12.82, 7.26], [-10.9, 15.51, 7.62], [-12.88, 13.29, 9.82], [-10.91, 15.02, 10.17], [-12.88, 11.62, 12.87], [-10.9, 13.35, 13.21], [-12.88, 11.13, 15.46], [-10.9, 13.83, 15.8], [-12.88, 12.72, 18.45], [-10.9, 15.42, 18.79], [-12.88, 13.21, 21.04], [-10.9, 14.93, 21.38], [-12.93, 11.73, 23.95], [-10.91, 13.42, 24.4], [-12.86, 11.11, 26.64], [-10.79, 13.73, 26.93], [-8.92, 8.39, 7.26], [-6.94, 11.09, 7.62], [-8.92, 8.86, 9.82], [-6.94, 10.59, 10.17], [-4.95, 11.62, 12.87], [-6.93, 8.92, 13.21], [-4.95, 11.13, 15.46], [-6.93, 9.41, 15.8], [-8.91, 8.3, 18.45], [-6.93, 11.0, 18.79], [-8.91, 8.78, 21.04], [-6.93, 10.51, 21.38], [-4.81, 11.69, 24.06], [-6.91, 8.98, 24.41], [-4.8, 11.08, 26.66], [-7.04, 7.95, 28.11], [-8.92, 12.82, 7.26], [-10.9, 11.09, 7.62], [-8.92, 13.29, 9.82], [-10.91, 10.59, 10.17], [-8.91, 11.62, 12.87], [-6.93, 13.35, 13.21], [-8.91, 11.13, 15.46], [-10.9, 9.41, 15.8], [-8.91, 12.72, 18.45], [-10.9, 11.0, 18.79], [-8.91, 13.21, 21.04], [-10.9, 10.51, 21.38], [-8.84, 11.65, 24.12], [-6.83, 13.4, 24.43], [-9.05, 11.43, 26.7], [-10.78, 9.58, 26.88], [-1.0, 8.39, 7.26], [-2.98, 6.66, 7.62], [-4.96, 4.43, 9.82], [-2.98, 6.16, 10.17], [-0.99, 7.2, 12.87], [-2.97, 4.5, 13.21], [-0.99, 6.71, 15.46], [-2.97, 4.98, 15.8], [-0.99, 8.3, 18.45], [-2.97, 6.57, 18.79], [-4.95, 4.36, 21.04], [-2.97, 6.08, 21.38], [-1.04, 7.14, 24.02], [-2.99, 4.41, 24.42], [-1.02, 6.62, 26.68], [-2.97, 4.87, 26.89], [-4.96, 8.39, 7.26], [-6.94, 6.66, 7.62], [-4.96, 8.86, 9.82], [-6.94, 6.16, 10.17], [-4.95, 7.2, 12.87], [-2.97, 8.92, 13.21], [-4.95, 6.71, 15.46], [-2.97, 9.41, 15.8], [-4.95, 8.3, 18.45], [-6.93, 6.57, 18.79], [-4.95, 8.78, 21.04], [-6.93, 6.08, 21.38], [-5.11, 7.25, 24.0], [-3.01, 8.84, 24.39], [-5.05, 6.55, 26.72], [-3.15, 9.15, 26.92], [2.97, 3.97, 7.26], [0.99, 2.23, 7.62], [2.96, 4.43, 9.82], [0.98, 1.74, 10.17], [-12.88, 16.05, 12.87], [-14.86, 13.35, 13.21], [-12.88, 15.56, 15.46], [-14.86, 13.83, 15.8], [2.97, 3.87, 18.45], [0.99, 2.14, 18.79], [2.97, 4.36, 21.04], [0.99, 1.66, 21.38], [-12.8, 16.01, 24.0], [-14.89, 13.33, 24.27], [-12.86, 15.61, 26.59], [-14.63, 13.91, 27.4], [-1.0, 3.97, 7.26], [0.99, 6.66, 7.62], [-1.0, 4.43, 9.82], [0.98, 6.16, 10.17], [-0.99, 2.77, 12.87], [0.99, 4.5, 13.21], [-0.99, 2.28, 15.46], [0.99, 4.98, 15.8], [-0.99, 3.87, 18.45], [0.99, 6.57, 18.79], [-0.99, 4.36, 21.04], [0.99, 6.08, 21.38], [-0.93, 2.62, 24.13], [0.96, 4.49, 24.37], [-1.0, 2.23, 26.75], [1.0, 4.89, 26.84], [-11.11, 10.4, 53.22], [-11.48, 14.95, 51.67], [1.19, 3.66, 51.68], [-9.13, 12.6, 51.51], [-12.39, 11.61, 49.87], [-9.8, 9.2, 49.88], [-15.08, 13.71, 49.97], [-9.13, 12.62, 48.26], [-13.1, 15.93, 48.33], [-13.73, 12.59, 46.65], [-0.57, 1.57, 46.65], [-11.11, 10.4, 46.71], [-10.47, 13.74, 45.02], [-7.78, 11.49, 45.02], [-13.09, 15.93, 44.96], [-11.11, 10.41, 43.4], [-15.07, 13.72, 43.35], [-11.75, 14.8, 41.73], [1.42, 3.78, 41.73], [-9.13, 12.61, 41.79], [-12.45, 11.52, 40.1], [-9.76, 9.28, 40.1], [-15.07, 13.72, 40.04], [-9.13, 12.62, 38.48], [-13.09, 15.93, 38.43], [-13.73, 12.59, 36.81], [-0.57, 1.57, 36.81], [-11.11, 10.4, 36.87], [-10.47, 13.74, 35.18], [-7.78, 11.49, 35.18], [-13.09, 15.93, 35.12], [-11.13, 10.46, 33.54], [-14.94, 13.72, 33.47], [-11.38, 14.64, 31.74], [1.41, 3.9, 32.2], [-8.85, 12.47, 31.87], [-12.31, 11.74, 29.65], [-9.68, 9.4, 30.63], [-14.48, 14.25, 30.28], [2.93, 3.55, 29.25], [-3.18, 3.77, 53.22], [-3.56, 8.31, 51.67], [-6.74, 10.3, 51.68], [-1.2, 5.97, 51.51], [-4.46, 4.98, 49.87], [-1.88, 2.56, 49.88], [-7.15, 7.07, 49.97], [-1.2, 5.98, 48.26], [-5.18, 9.29, 48.33], [-5.8, 5.95, 46.65], [-8.49, 8.21, 46.65], [-3.18, 3.76, 46.71], [-2.55, 7.1, 45.02], [0.15, 4.85, 45.02], [-5.17, 9.29, 44.96], [-3.19, 3.77, 43.4], [-7.15, 7.08, 43.35], [-3.82, 8.17, 41.73], [-6.51, 10.42, 41.73], [-1.2, 5.98, 41.79], [-4.53, 4.89, 40.1], [-1.84, 2.64, 40.1], [-7.15, 7.08, 40.04], [-1.21, 5.98, 38.48], [-5.17, 9.3, 38.43], [-5.8, 5.95, 36.81], [-8.49, 8.21, 36.81], [-3.18, 3.76, 36.87], [-2.55, 7.1, 35.18], [0.15, 4.85, 35.18], [-5.17, 9.29, 35.12], [-3.23, 3.76, 33.36], [-6.77, 6.63, 33.51], [-4.06, 7.59, 30.76], [-6.25, 10.19, 32.18], [-1.23, 5.92, 31.95], [-0.95, 8.23, 29.62], [-1.12, 3.4, 29.71], [-7.43, 6.7, 30.36], [-6.92, 11.2, 28.85]], "relaxed_positions_A": [[-12.88, 12.82, 7.26], [-10.9, 15.51, 7.62], [-12.88, 13.29, 9.82], [-10.91, 15.02, 10.17], [-12.88, 11.62, 12.87], [-10.9, 13.35, 13.21], [-12.88, 11.13, 15.46], [-10.9, 13.83, 15.8], [-12.88, 12.72, 18.45], [-10.9, 15.42, 18.79], [-12.88, 13.21, 21.04], [-10.9, 14.93, 21.38], [-12.94, 11.75, 23.94], [-10.92, 13.44, 24.38], [-12.87, 11.12, 26.61], [-10.81, 13.77, 26.92], [-8.92, 8.39, 7.26], [-6.94, 11.09, 7.62], [-8.92, 8.86, 9.82], [-6.94, 10.59, 10.17], [-4.95, 11.62, 12.87], [-6.93, 8.92, 13.21], [-4.95, 11.13, 15.46], [-6.93, 9.41, 15.8], [-8.91, 8.3, 18.45], [-6.93, 11.0, 18.79], [-8.91, 8.78, 21.04], [-6.93, 10.51, 21.38], [-4.82, 11.7, 24.06], [-6.92, 8.99, 24.39], [-4.81, 11.09, 26.65], [-7.07, 7.95, 28.16], [-8.92, 12.82, 7.26], [-10.9, 11.09, 7.62], [-8.92, 13.29, 9.82], [-10.91, 10.59, 10.17], [-8.91, 11.62, 12.87], [-6.93, 13.35, 13.21], [-8.91, 11.13, 15.46], [-10.9, 9.41, 15.8], [-8.91, 12.72, 18.45], [-10.9, 11.0, 18.79], [-8.91, 13.21, 21.04], [-10.9, 10.51, 21.38], [-8.85, 11.67, 24.11], [-6.84, 13.4, 24.42], [-9.05, 11.45, 26.67], [-10.78, 9.61, 26.86], [-1.0, 8.39, 7.26], [-2.98, 6.66, 7.62], [-4.96, 4.43, 9.82], [-2.98, 6.16, 10.17], [-0.99, 7.2, 12.87], [-2.97, 4.5, 13.21], [-0.99, 6.71, 15.46], [-2.97, 4.98, 15.8], [-0.99, 8.3, 18.45], [-2.97, 6.57, 18.79], [-4.95, 4.36, 21.04], [-2.97, 6.08, 21.38], [-1.03, 7.17, 24.02], [-2.98, 4.44, 24.43], [-1.01, 6.64, 26.65], [-2.97, 4.92, 26.91], [-4.96, 8.39, 7.26], [-6.94, 6.66, 7.62], [-4.96, 8.86, 9.82], [-6.94, 6.16, 10.17], [-4.95, 7.2, 12.87], [-2.97, 8.92, 13.21], [-4.95, 6.71, 15.46], [-2.97, 9.41, 15.8], [-4.95, 8.3, 18.45], [-6.93, 6.57, 18.79], [-4.95, 8.78, 21.04], [-6.93, 6.08, 21.38], [-5.11, 7.28, 24.01], [-3.01, 8.86, 24.39], [-5.04, 6.58, 26.7], [-3.16, 9.17, 26.94], [2.97, 3.97, 7.26], [0.99, 2.23, 7.62], [2.96, 4.43, 9.82], [0.98, 1.74, 10.17], [-12.88, 16.05, 12.87], [-14.86, 13.35, 13.21], [-12.88, 15.56, 15.46], [-14.86, 13.83, 15.8], [2.97, 3.87, 18.45], [0.99, 2.14, 18.79], [2.97, 4.36, 21.04], [0.99, 1.66, 21.38], [-12.81, 16.04, 23.99], [-14.9, 13.36, 24.24], [-12.86, 15.62, 26.57], [-14.62, 13.92, 27.43], [-1.0, 3.97, 7.26], [0.99, 6.66, 7.62], [-1.0, 4.43, 9.82], [0.98, 6.16, 10.17], [-0.99, 2.77, 12.87], [0.99, 4.5, 13.21], [-0.99, 2.28, 15.46], [0.99, 4.98, 15.8], [-0.99, 3.87, 18.45], [0.99, 6.57, 18.79], [-0.99, 4.36, 21.04], [0.99, 6.08, 21.38], [-0.95, 2.65, 24.13], [0.95, 4.49, 24.38], [-1.01, 2.24, 26.74], [0.99, 4.93, 26.86], [-11.11, 10.4, 53.22], [-11.49, 14.94, 51.67], [1.19, 3.66, 51.68], [-9.13, 12.6, 51.51], [-12.39, 11.61, 49.87], [-9.81, 9.19, 49.88], [-15.08, 13.71, 49.97], [-9.13, 12.62, 48.25], [-13.1, 15.93, 48.33], [-13.73, 12.59, 46.65], [-0.57, 1.57, 46.65], [-11.11, 10.4, 46.71], [-10.47, 13.73, 45.01], [-7.78, 11.49, 45.02], [-13.1, 15.93, 44.96], [-11.11, 10.4, 43.39], [-15.08, 13.72, 43.35], [-11.75, 14.8, 41.73], [1.41, 3.78, 41.73], [-9.13, 12.61, 41.79], [-12.46, 11.52, 40.09], [-9.76, 9.27, 40.1], [-15.08, 13.71, 40.04], [-9.13, 12.62, 38.47], [-13.1, 15.93, 38.43], [-13.73, 12.59, 36.81], [-0.57, 1.57, 36.81], [-11.11, 10.4, 36.87], [-10.47, 13.73, 35.17], [-7.78, 11.49, 35.18], [-13.1, 15.93, 35.12], [-11.13, 10.46, 33.56], [-14.93, 13.72, 33.46], [-11.36, 14.66, 31.72], [1.43, 3.91, 32.2], [-8.84, 12.46, 31.87], [-12.25, 11.74, 29.62], [-9.67, 9.38, 30.66], [-14.46, 14.24, 30.26], [2.95, 3.54, 29.24], [-3.19, 3.76, 53.22], [-3.56, 8.3, 51.67], [-6.74, 10.3, 51.68], [-1.21, 5.96, 51.51], [-4.47, 4.97, 49.87], [-1.88, 2.56, 49.88], [-7.15, 7.07, 49.97], [-1.21, 5.98, 48.25], [-5.18, 9.29, 48.33], [-5.81, 5.95, 46.65], [-8.49, 8.2, 46.65], [-3.19, 3.76, 46.71], [-2.55, 7.09, 45.01], [0.14, 4.85, 45.02], [-5.17, 9.29, 44.96], [-3.19, 3.76, 43.39], [-7.15, 7.08, 43.35], [-3.83, 8.16, 41.73], [-6.51, 10.42, 41.73], [-1.2, 5.97, 41.79], [-4.53, 4.88, 40.09], [-1.84, 2.64, 40.1], [-7.15, 7.08, 40.04], [-1.21, 5.98, 38.47], [-5.17, 9.29, 38.43], [-5.81, 5.95, 36.81], [-8.49, 8.2, 36.81], [-3.19, 3.76, 36.87], [-2.55, 7.09, 35.17], [0.14, 4.85, 35.18], [-5.17, 9.29, 35.12], [-3.23, 3.75, 33.38], [-6.8, 6.63, 33.52], [-4.06, 7.56, 30.77], [-6.26, 10.16, 32.16], [-1.22, 5.9, 31.95], [-0.94, 8.2, 29.61], [-1.1, 3.37, 29.69], [-7.44, 6.62, 30.34], [-6.94, 11.24, 28.85]], "largest_force_eV_per_A": 0.041}, "notes_on_the_results": {"warnings": ["K₃As's bare levels, and so the dipole, are those of its partly filled plane, and may be far from a real surface's. So may the line-up, where the crystals hardly bond.", "The joined cell has rearranged, moving an atom of Sn in SnS by 1.9 Å and an atom of K in K₃As by 2.6 Å, and another search could end elsewhere.", "The comparison with measurements had no search of the whole zone, and took every spin–orbit shift from r²SCAN, so it doesn't test how the edges of SnS are found here."]}, "run_times": ["structure search with the learned potential PET-MAD and D3 (192 atoms): 432 s on 16 vCPUs (AMD EPYC).", "r²SCAN+rVV10 potentials and edges of a bulk crystal in our DFT code, 2 runs (8 atoms): 5 to 8 s each on 16 vCPUs (AMD EPYC, Intel Xeon).", "HSE06 band edges of a bulk crystal in our DFT code, 2 runs (8 atoms): 9 to 20 s each on 16 vCPUs (AMD EPYC, Intel Xeon).", "r²SCAN+rVV10 relaxation of a slab in our DFT code (192 atoms): 499 s on 60 vCPUs (Intel Xeon).", "r²SCAN+rVV10 single point of a slab in our DFT code (192 atoms): 260 s on 60 vCPUs (Intel Xeon).", "r²SCAN+rVV10 relaxation of a slab in our DFT code, 2 runs (80 to 112 atoms): 98 to 268 s each on 16 vCPUs (AMD EPYC, Intel Xeon).", "r²SCAN+rVV10 single point of a slab in our DFT code, 2 runs (80 to 112 atoms): 97 to 103 s each on 16 vCPUs (AMD EPYC).", "HSE06 band edges of SnS, at listed points and over the zone, in our DFT code (8 atoms): 13 s on 16 vCPUs (AMD EPYC).", "HSE06 band edges of K₃As, at listed points and over the zone, in our DFT code (8 atoms): 12 s on 16 vCPUs (Intel Xeon)."]}